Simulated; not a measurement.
{"material": "amorphous Si₄₉La₃₈Al₁₃ oxide", "family": "silicate, aluminate and oxynitride glasses", "design": {"Al": 13, "Mg": 0, "Sr": 0, "La": 38, "Y": 0, "Sc": 0, "Ta": 0, "Ti": 0, "nitrogen": 0}, "nominal_atomic_percent": {"Si": 17.85, "La": 13.84, "Al": 4.74, "O": 63.57}, "method": "One small cell of this glass, which a learned potential quenched from the melt. r²SCAN in the DFT code relaxed the atoms without spin, in a cell whose volume the potential had set, and HSE06 was run on the result. A gap lies between a cell's highest filled and lowest empty levels at Γ, so tail and defect states count. The formation energy is from the elements' crystals and O₂ and N₂ molecules, with no correction. The quench is many orders of magnitude faster than any real melt's, and the glass has no hydrogen or pores, so a deposited film may be denser or lighter. This composition may crystallise or unmix when it is really melted.", "check_against_measurements": "None of these values has been checked against measurements.", "atoms_in_the_cell": {"Al": 4, "La": 10, "O": 49, "Si": 14}, "shows_crystalline_order": false, "formation_energy_ev_per_atom": -3.27, "r2scan_gap_ev": 4.562, "hse06_gap_ev": 5.737, "relaxation": {"converged": true, "steps": 8, "energy_change_ev": -0.115, "largest_force_left_ev_per_angstrom": 0.048}, "structure_from_the_learned_potential": {"cubic_cell_side_angstrom": 10.367, "positions_angstrom": {"Al": [[3.853, 0.416, 8.95], [0.61, 8.691, 8.982], [1.87, 6.3, 4.605], [8.088, 9.597, 7.925]], "La": [[5.246, 7.47, 10.247], [7.624, 4.668, 1.527], [4.79, 1.181, 4.969], [3.771, 8.086, 6.746], [1.481, 2.78, 3.187], [1.018, 9.343, 2.12], [9.875, 4.714, 7.186], [1.026, 2.21, 10.104], [7.873, 0.823, 1.839], [9.058, 7.46, 4.825]], "O": [[4.373, 3.383, 9.378], [10.358, 9.459, 4.311], [1.121, 9.709, 10.264], [5.536, 6.446, 8.175], [0.248, 1.397, 1.763], [9.49, 2.766, 8.589], [4.71, 3.788, 6.828], [1.342, 7.105, 8.717], [1.058, 4.528, 9.164], [7.768, 6.818, 0.327], [0.631, 1.115, 6.016], [3.934, 9.034, 1.993], [4.029, 9.04, 8.766], [9.117, 8.646, 9.161], [4.821, 9.179, 4.614], [0.064, 7.032, 3.006], [8.148, 6.31, 7.004], [5.996, 6.919, 5.657], [3.169, 5.705, 5.696], [6.759, 2.15, 5.46], [1.055, 9.315, 7.413], [6.85, 9.214, 0.244], [1.166, 6.43, 0.816], [7.876, 2.521, 0.268], [2.656, 7.818, 4.044], [6.766, 8.555, 7.515], [2.257, 1.144, 8.31], [3.302, 5.71, 9.968], [5.276, 4.93, 0.976], [7.454, 6.068, 3.61], [7.83, 0.726, 8.692], [5.253, 4.72, 4.422], [0.47, 6.268, 5.641], [1.803, 5.215, 3.215], [3.863, 0.754, 0.301], [5.059, 7.016, 3.14], [7.66, 2.919, 3.077], [3.206, 3.112, 4.832], [4.944, 1.35, 7.897], [8.936, 1.203, 4.352], [3.076, 10.338, 6.172], [2.938, 0.87, 2.849], [5.551, 0.794, 2.465], [6.84, 3.215, 8.321], [9.06, 9.026, 1.508], [10.053, 4.483, 1.898], [8.87, 9.751, 6.36], [9.086, 3.65, 5.31], [2.754, 3.518, 1.076]], "Si": [[0.611, 5.754, 2.191], [3.951, 4.3, 0.286], [4.122, 0.373, 1.834], [4.04, 4.342, 5.469], [6.689, 6.962, 7.193], [8.247, 8.367, 0.265], [4.117, 8.306, 3.482], [1.683, 5.894, 9.72], [5.245, 2.929, 8.095], [5.972, 6.148, 4.201], [9.795, 0.21, 5.318], [1.74, 0.334, 6.972], [8.003, 2.277, 9.014], [8.048, 2.618, 4.637]]}}, "structure_relaxed_by_dft": {"cubic_cell_side_angstrom": 10.367, "positions_angstrom": {"Al": [[3.865, 0.425, 8.978], [0.592, 8.697, 8.948], [1.88, 6.282, 4.633], [8.073, 9.628, 7.883]], "La": [[5.244, 7.452, 10.315], [7.669, 4.683, 1.528], [4.807, 1.157, 4.945], [3.73, 8.099, 6.801], [1.472, 2.752, 3.189], [1.003, 9.317, 2.052], [9.838, 4.754, 7.217], [0.974, 2.245, 10.088], [7.907, 0.838, 1.84], [9.049, 7.479, 4.805]], "O": [[4.361, 3.369, 9.411], [0.001, 9.46, 4.278], [1.086, 9.72, 10.229], [5.535, 6.535, 8.178], [0.272, 1.367, 1.751], [9.473, 2.795, 8.55], [4.729, 3.793, 6.86], [1.337, 7.112, 8.737], [1.008, 4.562, 9.198], [7.801, 6.817, 0.315], [0.689, 1.102, 6.015], [3.922, 9.007, 2.006], [4.024, 9.045, 8.795], [9.094, 8.653, 9.105], [4.789, 9.143, 4.621], [10.267, 6.979, 2.932], [8.146, 6.371, 6.999], [5.967, 6.895, 5.643], [3.148, 5.669, 5.733], [6.818, 2.062, 5.444], [1.113, 9.296, 7.391], [6.826, 9.194, 0.179], [1.197, 6.452, 0.855], [7.932, 2.528, 0.272], [2.616, 7.793, 4.028], [6.755, 8.619, 7.384], [2.26, 1.142, 8.333], [3.295, 5.714, 9.96], [5.289, 4.946, 0.961], [7.415, 6.04, 3.591], [7.844, 0.741, 8.694], [5.236, 4.674, 4.447], [0.466, 6.332, 5.646], [1.733, 5.204, 3.257], [3.883, 0.729, 0.333], [5.005, 6.964, 3.159], [7.695, 2.942, 3.09], [3.201, 3.078, 4.879], [4.963, 1.356, 7.935], [9.046, 1.26, 4.342], [3.126, 10.338, 6.199], [2.967, 0.865, 2.88], [5.571, 0.731, 2.501], [6.836, 3.233, 8.361], [9.058, 9.065, 1.427], [10.107, 4.418, 1.811], [8.909, 9.791, 6.344], [9.07, 3.686, 5.348], [2.758, 3.534, 1.088]], "Si": [[0.584, 5.728, 2.188], [3.952, 4.318, 0.3], [4.137, 0.351, 1.864], [4.03, 4.314, 5.502], [6.677, 7.012, 7.155], [8.231, 8.378, 0.216], [4.087, 8.268, 3.493], [1.677, 5.909, 9.748], [5.245, 2.936, 8.131], [5.942, 6.106, 4.202], [9.85, 0.217, 5.3], [1.783, 0.34, 6.987], [8.008, 2.29, 9.018], [8.085, 2.623, 4.645]]}}, "run_times": ["a learned potential's quench at 7 K/ps in LAMMPS, 4 melts to a run, 4 runs (398 atoms): 3,718 to 3,807 s each on 4 vCPUs (AMD EPYC).", "a learned potential's quench of 6 small cells in LAMMPS (77 atoms): 210 s on 4 vCPUs (AMD EPYC).", "r²SCAN relaxation, 6 runs (77 to 82 atoms): 32 to 75 s each on 16 vCPUs (AMD EPYC, Intel Xeon).", "r²SCAN single point, 6 runs (77 to 82 atoms): 7 to 32 s each on 16 vCPUs (AMD EPYC, Intel Xeon).", "HSE06 single point, 6 runs (77 to 82 atoms): 51 to 130 s each on 16 vCPUs (AMD EPYC, Intel Xeon)."]}